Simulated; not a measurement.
{"material": "6H SiC(0001)B on Cmcm TlI(010)", "family": "junctions of semiconductors and insulators", "design": {"substrate": "TlI", "film": "SiC 6H", "fit": 1}, "method": "One abrupt interface between two stoichiometric slabs in vacuum, at 0 K, with the film strained to the substrate. Indices are on the axes of each space group's standard setting. Each crystal was relaxed beforehand in r²SCAN+rVV10 in VASP. The learned potential PET-MAD ranked its faces and endings, and with D3 chose the arrangement, and but for magnetic metals and some other magnets set the film's thinning and inner displacements and each slab's far face, which DFT holds as they are. r²SCAN+rVV10 in our DFT code (PAW, 480 eV, dipole correction) relaxed up to 6 Å on each side of the interface, and the same atoms of each slab alone, for up to three pairs of endings. The values are those of the pair whose joined cell has the lowest energy in that DFT, once their unlike far faces are allowed for. The joined cells have the same atoms, and what one far face costs more than another is taken from single points of the same method, on slabs as wide as one repeat of the ending, which have those far faces, as the potential relaxed them, under the same top. Band edges are those of the unstrained bulk crystals in HSE06, plus any spin–orbit shift, lined up by the atoms' potentials in each slab's middle, and followed to the interface along any field there. The spin–orbit shifts of TlI are HSE06's own, on that build. They're how far the whole zone's edges move, against the mean potential, when the coupling is turned on.", "check_against_measurements": {"summary": "The valence offsets were compared with published measurements on 103 pairs, whatever face was measured, and the conduction offsets on 40, many of them derived from measured gaps. They were 0.91 and 0.93 eV off (root mean square). Half of the valence offsets were within 0.38 eV, but 19 missed by over 1 eV, and the worst by 3.9 eV. Sorted afterwards, those with a face that is said to be made neutral by a partly filled plane, or with a warning of a field, did no better than predicting no change, and those with a gap of over 6 eV were about 1.2 eV off. The work and the dipole are unchecked. About a fifth of the library was added after this comparison: most of its magnets, ordered alloys and semimetals, every crystal of over 24 atoms, and those with Pr, Nd or a noble gas.", "properties": {"valence offset": {"bar": "missed, with a mean error in a change of 0.92 eV, against a bar of 0.35 and 1.76 for predicting no change", "least_change_taken_as_resolved": "0.95 eV"}, "conduction offset": {"bar": "missed, with a mean error in a change of 0.70 eV, against a bar of 0.35 and 1.42 for predicting no change", "least_change_taken_as_resolved": "0.95 eV"}}}, "known_limit": "Our DFT code often warns that a k-mesh, which is shifted off Γ, lacks the crystal's symmetry. For 107 bulk crystals with that warning, the HSE06 gaps were within 0.1 eV of VASP's. Its effect on the slabs is untested.", "warnings": ["Nothing tests how far the two crystals would react in time, or whether this interface could be grown. Other faces, endings or oxygen contents can give very different values."], "caution": "Some of these results are doubtful; see the notes after them.", "substrate": {"formula": "TlI", "space_group": "Cmcm", "lattice_lengths_A": [4.593, 12.852, 5.215], "face": "(010)", "cells_in_the_ending": 1, "outer_planes_before_relaxing": "Tl, I at 0.4 Å", "on_the_relaxed_bare_face": "each element's outermost atom lies at a depth of 0.0 Å for Tl and 0.3 Å for I", "hse06_gap_eV": 2.14, "r2scan_rvv10_gap_without_spin_orbit_coupling_eV": 2.4, "spin_orbit_coupling_included": true, "bare_ionisation_energy_eV": 5.27, "bare_electron_affinity_eV": 3.13}, "film": {"formula": "SiC", "space_group": "P6_3mc (6H)", "lattice_lengths_A": [3.074, 3.074, 15.086], "face": "(0001)B", "cells_in_the_ending": 4, "outer_planes_before_relaxing": "Si, C₄ at 1.9 Å, Si₄ at 2.5 Å", "on_the_relaxed_bare_face": "each element's outermost atom lies at a depth of 0.0 Å for Si and 0.9 Å for C", "note": "The lattice lengths are the unstrained crystal's, and the bare levels the strained film's.", "hse06_gap_eV": 2.91, "r2scan_rvv10_gap_without_spin_orbit_coupling_eV": 2.36, "spin_orbit_coupling_included": false, "bare_ionisation_energy_eV": 5.62, "bare_electron_affinity_eV": 2.71}, "fit": "12 cells of SiC(0001)B on 4 of TlI(010), with [01-10] along [001], in 95.8 Å² and 264 atoms; the film is strained by −0.4% and −2.1% in the plane and +0.3% along its normal", "values": {"valence_offset_eV": 0.24, "conduction_offset_eV": 1.02, "work_of_separation_J_per_m2": 0.47, "shortest_distance_across_A": 2.49, "interface_dipole_eV": 0.59, "alignment": "staggered (type II), with the lower conduction edge in TlI and the higher valence edge in SiC"}, "standard_errors": {"valence_offset_eV": 0.11, "conduction_offset_eV": 0.11, "interface_dipole_eV": 0.11}, "definitions": {"valence_offset_eV": "The film's valence edge less the substrate's.", "conduction_offset_eV": "The film's conduction edge less the substrate's.", "work_of_separation_J_per_m2": "The energy to part the interface into two relaxed slabs, with the film still strained.", "shortest_distance_across_A": "The shortest distance between an atom of the substrate and one of the film.", "interface_dipole_eV": "How far joining raises the film's levels against the substrate's, from where a common vacuum level puts them.", "standard_errors": "Rough allowances for tied endings, a field in a slab, charge in r²SCAN's bands or a semimetal's gap on the k-mesh. They aren't statistical, and leave out the method's own error."}, "search": ["the learned potential PET-MAD, with D3's dispersion, relaxed 30 placings of 3 pairs of endings, and has a work of separation of 0.61 J/m² for this one", "TlI ends, before relaxing and in one cell of its face, in Tl, I at 0.4 Å", "SiC(0001)B is made neutral by a partly filled outer plane, and ends, before relaxing and in 4 cells of its face, in Si, C₄ at 1.9 Å, Si₄ at 2.5 Å"], "other_endings": ["in the same DFT with SiC ending in another arrangement of the same planes, which ranks 0.03 J/m² behind: valence offset +0.29 eV, conduction offset +1.06 eV, dipole +0.85 eV and work of separation 0.74 J/m², with a bare ionisation energy of 5.84 eV for SiC and Si–I nearest across (its joined cell's furthest atom, of Si, moved 1.94 Å; less sure, for a field in a slab, next to no gap in the joined cell, states deep in a bare slab's gap, a rearranged joined cell and a rearranged bare slab)", "in the same DFT with SiC ending in C₃, Si₄ at 0.6 Å, C₄ at 2.5 Å, which ranks 0.55 J/m² behind: valence offset −0.32 eV, conduction offset +0.45 eV, dipole +1.43 eV and work of separation 0.92 J/m², with a bare ionisation energy of 7.03 eV for SiC and C–I nearest across (its joined cell's furthest atom, of I, moved 0.87 Å; less sure, for a field in a slab, next to no gap in the joined cell and states deep in a bare slab's gap)"], "bonding": "shortest distance across 2.49 Å (Si–I, the film's atom first); contacts within 1.17 times their covalent radii and 0.7 Å of both atoms' shortest: Si–I 2.1 per nm² at 2.49–2.57 Å, C–Tl 2.1 per nm² at 2.51–2.57 Å, Si–Tl 3.1 per nm² at 2.92–2.99 Å", "structure": {"cell_A": [[0.0, 10.43, 0.0], [-9.185, -5.215, 0.0], [0.0, 0.0, 53.76]], "symbols": "Tl I I Tl Tl I I Tl Tl I I Tl Tl I I Tl Tl I I Tl Tl I I Tl Tl I I Tl Tl I I Tl Tl I I Tl Tl I I Tl Tl I I Tl Tl I I Tl Si Si Si C C C C Si Si Si Si C C C C Si Si Si Si C C C C Si Si Si Si C C C C Si Si Si Si C C C C Si Si Si Si C C C C Si Si Si Si C C C C Si Si Si Si C C C C Si Si Si Si C C C C Si Si Si Si C C C C Si Si Si Si C C C C Si Si Si Si C C C C Si Si Si Si C C C C Si Si Si Si C C C C Si Si Si Si C C C C Si Si Si Si C C C C Si Si Si Si C C C C Si Si Si Si C C C C Si Si Si Si C C C C Si Si Si Si C C C C Si Si Si Si C C C C Si Si Si Si C C C C Si Si Si Si C C C C Si Si Si Si C C C C Si Si Si Si C C C C Si Si Si Si C C C C Si Si Si Si C C C C Si", "substrate_atoms": 48, "positions_from_the_learned_potential_A": [[-2.3, 3.9, 6.6], [-0.01, 1.3, 6.96], [-2.29, 3.92, 9.91], [-9.18, -3.91, 10.28], [-0.0, 3.91, 13.02], [-2.3, 1.3, 13.41], [-4.59, 3.91, 16.34], [-2.3, 1.3, 16.74], [-2.3, 3.77, 19.3], [-9.11, -3.93, 19.99], [-2.55, 3.89, 22.5], [-0.42, 1.46, 24.2], [-2.3, 9.11, 6.6], [-0.01, 6.52, 6.96], [-2.29, -1.3, 9.91], [-9.18, 1.31, 10.28], [-0.0, 9.13, 13.02], [-2.3, 6.52, 13.41], [-4.59, -1.3, 16.34], [-2.3, 6.52, 16.74], [-2.34, -1.21, 19.57], [-0.04, 6.48, 19.97], [-2.57, -1.45, 22.81], [-0.68, 6.34, 23.47], [-6.89, -1.32, 6.6], [-4.6, 6.52, 6.96], [-6.88, -1.3, 9.91], [-4.59, 6.52, 10.28], [-4.59, -1.3, 13.02], [-6.89, -3.91, 13.41], [-9.19, -1.3, 16.34], [-6.89, -3.91, 16.74], [-6.94, -1.28, 19.34], [-4.64, 6.47, 19.7], [-6.77, -1.06, 23.2], [-4.76, 6.46, 23.05], [-6.89, 3.9, 6.6], [-4.6, 1.3, 6.96], [-6.88, 3.92, 9.91], [-4.59, 1.31, 10.28], [-4.59, 3.91, 13.02], [-6.89, 1.3, 13.41], [-9.19, 3.91, 16.34], [-6.89, 1.3, 16.74], [-7.0, 3.86, 19.23], [-4.71, 1.31, 19.9], [-7.25, 3.56, 23.08], [-4.15, 1.53, 24.14], [-4.62, 6.86, 47.15], [-6.11, -1.03, 47.16], [-3.12, -1.03, 47.16], [-3.09, 7.67, 46.86], [-6.14, -2.76, 46.86], [-1.56, -0.15, 46.89], [-4.62, -0.16, 46.86], [-3.08, 7.66, 44.98], [-6.16, -2.77, 44.98], [-1.56, -0.16, 44.89], [-4.62, -0.15, 44.98], [-6.15, 0.7, 44.33], [-3.09, 0.7, 44.33], [-7.68, -1.91, 44.33], [-4.62, -1.9, 44.32], [-6.15, 0.71, 42.43], [-3.09, 0.71, 42.43], [-7.68, -1.9, 42.43], [-4.62, -1.9, 42.43], [-3.09, 7.67, 41.79], [-6.15, -2.76, 41.79], [-1.56, -0.15, 41.79], [-4.62, -0.15, 41.79], [-3.09, 7.67, 39.91], [-6.15, -2.76, 39.91], [-1.56, -0.15, 39.91], [-4.62, -0.15, 39.91], [-7.68, -3.62, 39.27], [-4.62, 6.81, 39.27], [-6.15, -1.01, 39.27], [-3.09, -1.01, 39.27], [-7.68, -3.62, 37.39], [-4.62, 6.81, 37.39], [-6.15, -1.01, 37.39], [-3.09, -1.01, 37.39], [-6.15, 0.74, 36.75], [-3.09, 0.74, 36.75], [-7.68, -1.87, 36.75], [-4.62, -1.87, 36.75], [-6.15, 0.73, 34.86], [-3.09, 0.73, 34.86], [-7.68, -1.87, 34.86], [-4.62, -1.87, 34.86], [-7.68, -3.62, 34.22], [-4.62, 6.81, 34.22], [-6.15, -1.01, 34.22], [-3.09, -1.01, 34.22], [-7.68, -3.62, 32.34], [-4.62, 6.81, 32.34], [-6.15, -1.02, 32.34], [-3.09, -1.02, 32.34], [-3.09, 7.67, 31.7], [-6.15, -2.76, 31.7], [-1.56, -0.16, 31.7], [-4.62, -0.16, 31.7], [-3.06, 7.69, 29.84], [-6.15, -2.78, 29.8], [-1.56, -0.17, 29.76], [-4.6, -0.16, 29.8], [-6.15, 0.72, 29.2], [-3.11, 0.68, 29.13], [-7.68, -1.91, 29.23], [-4.6, -1.92, 29.2], [-6.18, 0.8, 27.33], [-3.1, 0.69, 27.11], [-7.79, -1.97, 27.36], [-4.55, -1.97, 27.31], [-3.05, 7.53, 26.69], [-6.17, -2.67, 26.63], [-1.58, -0.17, 26.63], [-4.77, -0.23, 26.6], [-6.23, -1.06, 25.67], [-7.68, 1.64, 47.15], [-9.18, 4.18, 47.16], [-6.18, 4.18, 47.16], [-6.15, 2.45, 46.86], [-0.02, 7.67, 46.86], [-4.62, 5.06, 46.89], [-7.68, 5.06, 46.86], [-6.14, 2.45, 44.98], [-0.03, 7.66, 44.98], [-4.62, 5.06, 44.89], [-7.68, 5.07, 44.98], [-0.02, 0.7, 44.33], [-6.15, 5.92, 44.33], [-1.56, 8.52, 44.33], [-7.68, 3.31, 44.32], [-0.03, 0.71, 42.43], [-6.15, 5.92, 42.43], [-1.56, 8.53, 42.43], [-7.68, 3.32, 42.43], [-6.15, 2.46, 41.79], [-0.03, 7.67, 41.79], [-4.62, 5.06, 41.79], [-7.68, 5.06, 41.79], [-6.15, 2.46, 39.91], [-0.03, 7.67, 39.91], [-4.62, 5.07, 39.91], [-7.68, 5.07, 39.91], [-1.56, 6.81, 39.27], [-7.68, 1.6, 39.27], [-0.03, 9.42, 39.27], [-6.15, 4.21, 39.27], [-1.56, 6.81, 37.39], [-7.68, 1.6, 37.39], [-0.03, 9.42, 37.39], [-6.15, 4.21, 37.39], [-0.03, 0.74, 36.75], [-6.15, 5.95, 36.75], [-1.56, 8.56, 36.75], [-7.68, 3.35, 36.75], [-0.03, 0.73, 34.86], [-6.15, 5.95, 34.86], [-1.56, 8.56, 34.86], [-7.68, 3.34, 34.86], [-1.56, 6.81, 34.22], [-7.68, 1.59, 34.22], [-0.03, 9.42, 34.22], [-6.15, 4.2, 34.22], [-1.56, 6.81, 32.34], [-7.68, 1.59, 32.34], [-0.03, 9.41, 32.34], [-6.15, 4.2, 32.34], [-6.15, 2.45, 31.7], [-0.03, 7.67, 31.7], [-4.62, 5.06, 31.7], [-7.68, 5.06, 31.7], [-6.11, 2.45, 29.86], [-0.07, 7.63, 29.83], [-4.65, 5.04, 29.82], [-7.68, 5.11, 29.84], [-0.02, 0.69, 29.17], [-6.15, 5.92, 29.11], [-1.54, 8.5, 29.13], [-7.68, 3.31, 29.42], [-0.08, 0.68, 27.2], [-6.12, 5.94, 27.09], [-1.52, 8.54, 27.1], [-7.67, 3.34, 27.68], [-6.27, 2.56, 26.67], [-9.03, 2.52, 26.61], [-4.47, 5.16, 26.65], [-7.66, 4.93, 26.65], [-7.63, 3.36, 25.53], [-1.55, 1.64, 47.15], [-3.05, 4.18, 47.16], [-0.06, 4.18, 47.16], [-0.03, 2.45, 46.86], [-3.08, 2.45, 46.86], [-7.68, -0.15, 46.89], [-1.56, 5.06, 46.86], [-0.02, 2.45, 44.98], [-3.09, 2.45, 44.98], [-7.68, -0.16, 44.89], [-1.56, 5.07, 44.98], [-3.08, 5.92, 44.33], [-0.03, 5.92, 44.33], [-4.62, 3.31, 44.33], [-1.56, 3.31, 44.32], [-3.09, 5.92, 42.43], [-0.03, 5.92, 42.43], [-4.62, 3.32, 42.43], [-1.56, 3.32, 42.43], [-0.03, 2.46, 41.79], [-3.09, 2.46, 41.79], [-7.68, -0.15, 41.79], [-1.56, 5.06, 41.79], [-0.03, 2.46, 39.91], [-3.09, 2.46, 39.91], [-7.68, -0.15, 39.91], [-1.56, 5.07, 39.91], [-4.62, 1.6, 39.27], [-1.56, 1.6, 39.27], [-3.09, 4.21, 39.27], [-0.03, 4.21, 39.27], [-4.62, 1.6, 37.39], [-1.56, 1.6, 37.39], [-3.09, 4.21, 37.39], [-0.03, 4.21, 37.39], [-3.09, 5.95, 36.75], [-0.03, 5.95, 36.75], [-4.62, 3.35, 36.75], [-1.56, 3.35, 36.75], [-3.09, 5.95, 34.86], [-0.03, 5.95, 34.86], [-4.62, 3.34, 34.86], [-1.56, 3.34, 34.86], [-4.62, 1.59, 34.22], [-1.56, 1.59, 34.22], [-3.09, 4.2, 34.22], [-0.03, 4.2, 34.22], [-4.62, 1.59, 32.34], [-1.56, 1.59, 32.34], [-3.09, 4.2, 32.34], [-0.03, 4.2, 32.34], [-0.03, 2.45, 31.7], [-3.09, 2.45, 31.7], [-7.68, -0.16, 31.7], [-1.56, 5.06, 31.7], [-0.06, 2.44, 29.79], [-3.09, 2.44, 29.75], [-7.69, -0.16, 29.8], [-1.52, 5.02, 29.82], [-3.08, 5.91, 29.38], [-0.01, 5.91, 29.11], [-4.64, 3.32, 29.14], [-1.57, 3.31, 29.14], [-3.05, 5.92, 27.6], [-9.18, 0.7, 27.09], [-4.59, 3.36, 27.14], [-1.61, 3.29, 27.1], [-0.05, 2.43, 26.69], [-3.15, 2.42, 26.6], [-7.6, -0.22, 26.66], [-1.65, 5.13, 26.64], [-3.07, 5.98, 25.38]], "relaxed_positions_A": [[-2.3, 3.9, 6.6], [-0.01, 1.3, 6.96], [-2.29, 3.92, 9.91], [-9.18, -3.91, 10.28], [0.0, 3.91, 13.02], [-2.3, 1.3, 13.41], [-4.59, 3.91, 16.34], [-2.3, 1.3, 16.74], [-2.26, 3.78, 19.28], [-9.08, -3.94, 19.94], [-2.33, 3.66, 22.48], [-1.25, 1.53, 24.67], [-2.3, 9.11, 6.6], [-0.01, 6.52, 6.96], [-2.29, -1.3, 9.91], [-9.18, 1.31, 10.28], [0.0, 9.13, 13.02], [-2.3, 6.52, 13.41], [-4.59, -1.3, 16.34], [-2.3, 6.52, 16.74], [-2.33, -1.18, 19.58], [-0.06, 6.48, 19.93], [-2.64, -1.23, 22.81], [-0.74, 6.38, 23.39], [-6.89, -1.32, 6.6], [-4.6, 6.52, 6.96], [-6.88, -1.3, 9.91], [-4.59, 6.52, 10.28], [-4.59, -1.3, 13.02], [-6.89, -3.91, 13.41], [-9.19, -1.3, 16.34], [-6.89, -3.91, 16.74], [-6.9, -1.3, 19.38], [-4.58, 6.45, 19.72], [-6.86, -1.06, 23.1], [-4.84, 6.48, 23.02], [-6.89, 3.9, 6.6], [-4.6, 1.3, 6.96], [-6.88, 3.92, 9.91], [-4.59, 1.31, 10.28], [-4.59, 3.91, 13.02], [-6.89, 1.3, 13.41], [-9.19, 3.91, 16.34], [-6.89, 1.3, 16.74], [-6.98, 3.87, 19.25], [-4.72, 1.33, 19.93], [-7.44, 3.73, 22.98], [-4.56, 1.58, 23.77], [-4.58, 6.88, 47.08], [-6.08, -1.01, 47.09], [-3.09, -1.01, 47.09], [-3.05, 7.69, 46.79], [-6.1, -2.74, 46.79], [-1.52, -0.13, 46.82], [-4.58, -0.13, 46.79], [-3.04, 7.69, 44.91], [-6.12, -2.75, 44.91], [-1.52, -0.13, 44.82], [-4.58, -0.13, 44.91], [-6.11, 0.73, 44.26], [-3.06, 0.73, 44.26], [-7.64, -1.89, 44.26], [-4.58, -1.88, 44.25], [-6.11, 0.73, 42.36], [-3.05, 0.73, 42.36], [-7.64, -1.87, 42.36], [-4.58, -1.87, 42.36], [-3.05, 7.7, 41.72], [-6.11, -2.73, 41.72], [-1.52, -0.13, 41.72], [-4.58, -0.13, 41.72], [-3.05, 7.7, 39.84], [-6.11, -2.73, 39.84], [-1.52, -0.12, 39.84], [-4.58, -0.12, 39.84], [-7.64, -3.59, 39.2], [-4.58, 6.84, 39.2], [-6.11, -0.98, 39.2], [-3.05, -0.98, 39.2], [-7.64, -3.59, 37.32], [-4.58, 6.84, 37.32], [-6.11, -0.98, 37.32], [-3.05, -0.98, 37.32], [-6.11, 0.76, 36.68], [-3.05, 0.76, 36.68], [-7.64, -1.84, 36.68], [-4.58, -1.84, 36.68], [-6.11, 0.76, 34.8], [-3.05, 0.76, 34.8], [-7.64, -1.85, 34.8], [-4.58, -1.85, 34.8], [-7.64, -3.6, 34.15], [-4.58, 6.83, 34.15], [-6.11, -0.99, 34.15], [-3.05, -0.99, 34.15], [-7.64, -3.6, 32.27], [-4.58, 6.83, 32.27], [-6.11, -0.99, 32.27], [-3.05, -0.99, 32.27], [-3.05, 7.69, 31.63], [-6.11, -2.74, 31.63], [-1.52, -0.13, 31.63], [-4.58, -0.13, 31.63], [-3.03, 7.71, 29.77], [-6.11, -2.75, 29.73], [-1.53, -0.15, 29.7], [-4.58, -0.14, 29.73], [-6.11, 0.75, 29.12], [-3.07, 0.71, 29.06], [-7.65, -1.89, 29.15], [-4.57, -1.89, 29.12], [-6.15, 0.82, 27.25], [-3.11, 0.71, 27.08], [-7.72, -1.92, 27.29], [-4.52, -1.94, 27.23], [-3.03, 7.56, 26.6], [-6.13, -2.65, 26.54], [-1.55, -0.13, 26.62], [-4.73, -0.19, 26.51], [-6.19, -1.03, 25.58], [-7.64, 1.67, 47.08], [-9.14, 4.21, 47.09], [-6.15, 4.21, 47.09], [-6.12, 2.48, 46.79], [0.02, 7.69, 46.79], [-4.58, 5.09, 46.82], [-7.64, 5.08, 46.79], [-6.1, 2.47, 44.91], [0.0, 7.69, 44.91], [-4.58, 5.08, 44.82], [-7.64, 5.09, 44.91], [0.01, 0.73, 44.26], [-6.12, 5.94, 44.26], [-1.52, 8.55, 44.26], [-7.64, 3.34, 44.25], [0.01, 0.73, 42.36], [-6.11, 5.95, 42.36], [-1.52, 8.56, 42.36], [-7.64, 3.34, 42.36], [-6.11, 2.48, 41.72], [0.01, 7.7, 41.72], [-4.58, 5.09, 41.72], [-7.64, 5.09, 41.72], [-6.11, 2.48, 39.84], [0.01, 7.7, 39.84], [-4.58, 5.09, 39.84], [-7.64, 5.09, 39.84], [-1.52, 6.84, 39.2], [-7.64, 1.62, 39.2], [0.01, 9.45, 39.2], [-6.11, 4.23, 39.2], [-1.52, 6.84, 37.32], [-7.64, 1.62, 37.32], [0.01, 9.45, 37.32], [-6.11, 4.23, 37.32], [0.01, 0.76, 36.68], [-6.11, 5.98, 36.68], [-1.52, 8.59, 36.68], [-7.64, 3.37, 36.68], [0.01, 0.76, 34.8], [-6.11, 5.97, 34.8], [-1.52, 8.58, 34.8], [-7.64, 3.37, 34.8], [-1.52, 6.83, 34.15], [-7.64, 1.62, 34.15], [0.01, 9.44, 34.15], [-6.11, 4.23, 34.15], [-1.52, 6.83, 32.27], [-7.64, 1.62, 32.27], [0.01, 9.44, 32.27], [-6.11, 4.22, 32.27], [-6.11, 2.48, 31.63], [0.01, 7.69, 31.63], [-4.58, 5.08, 31.63], [-7.64, 5.08, 31.63], [-6.07, 2.47, 29.78], [-0.03, 7.66, 29.76], [-4.61, 5.07, 29.75], [-7.63, 5.13, 29.77], [0.01, 0.71, 29.12], [-6.12, 5.95, 29.03], [-1.51, 8.53, 29.06], [-7.65, 3.33, 29.33], [0.01, 0.69, 27.19], [-6.07, 5.97, 27.02], [-1.5, 8.53, 27.06], [-7.63, 3.36, 27.59], [-6.23, 2.58, 26.58], [-9.01, 2.55, 26.54], [-4.45, 5.19, 26.55], [-7.63, 4.97, 26.59], [-7.63, 3.41, 25.44], [-1.52, 1.67, 47.08], [-3.02, 4.21, 47.09], [-0.02, 4.21, 47.09], [0.01, 2.48, 46.79], [-3.04, 2.48, 46.79], [-7.64, -0.13, 46.82], [-1.52, 5.08, 46.79], [0.02, 2.47, 44.91], [-3.06, 2.47, 44.91], [-7.64, -0.13, 44.82], [-1.52, 5.09, 44.91], [-3.05, 5.94, 44.26], [0.01, 5.94, 44.26], [-4.58, 3.33, 44.26], [-1.52, 3.34, 44.25], [-3.05, 5.95, 42.36], [0.01, 5.95, 42.36], [-4.58, 3.34, 42.36], [-1.52, 3.34, 42.36], [0.01, 2.48, 41.72], [-3.05, 2.48, 41.72], [-7.64, -0.13, 41.72], [-1.52, 5.09, 41.72], [0.01, 2.48, 39.84], [-3.05, 2.48, 39.84], [-7.64, -0.12, 39.84], [-1.52, 5.09, 39.84], [-4.58, 1.62, 39.2], [-1.52, 1.62, 39.2], [-3.05, 4.23, 39.2], [0.01, 4.23, 39.2], [-4.58, 1.62, 37.32], [-1.52, 1.62, 37.32], [-3.05, 4.23, 37.32], [0.01, 4.23, 37.32], [-3.05, 5.98, 36.68], [0.01, 5.98, 36.68], [-4.58, 3.37, 36.68], [-1.52, 3.37, 36.68], [-3.05, 5.97, 34.8], [0.01, 5.97, 34.8], [-4.58, 3.37, 34.8], [-1.52, 3.37, 34.8], [-4.58, 1.62, 34.15], [-1.52, 1.62, 34.15], [-3.05, 4.23, 34.15], [0.01, 4.23, 34.15], [-4.58, 1.62, 32.27], [-1.52, 1.62, 32.27], [-3.05, 4.22, 32.27], [0.01, 4.22, 32.27], [0.01, 2.48, 31.63], [-3.05, 2.48, 31.63], [-7.64, -0.13, 31.63], [-1.52, 5.08, 31.63], [-0.01, 2.47, 29.74], [-3.07, 2.47, 29.69], [-7.65, -0.12, 29.73], [-1.49, 5.06, 29.75], [-3.05, 5.93, 29.29], [0.02, 5.94, 29.03], [-4.6, 3.35, 29.05], [-1.53, 3.34, 29.09], [-3.02, 5.95, 27.51], [-9.15, 0.73, 27.02], [-4.57, 3.4, 27.05], [-1.58, 3.36, 27.13], [-0.03, 2.46, 26.66], [-3.08, 2.45, 26.53], [-7.57, -0.19, 26.57], [-1.62, 5.16, 26.56], [-3.04, 6.01, 25.27]], "largest_force_eV_per_A": 0.033}, "notes_on_the_results": {"warnings": ["The slab of SiC carries a field, by which its levels are put 0.71 eV higher at the interface than in its middle. The values are less sure for that.", "Alone, the slab of SiC has states deep in its gap, as a face that isn't fully reconstructed does. Its bare levels, the dipole and the work may therefore be far from a real surface's, and so may the line-up where the crystals hardly bond.", "The joined cell has next to no gap in r²SCAN, so the offsets depend on how the states there are filled.", "The joined cell has rearranged, moving an atom of Tl in TlI by 2.0 Å and an atom of Si in SiC by 2.0 Å, and another search could end elsewhere.", "The crystals have begun to react or mix, and the values include that. These atoms have lost at least half of their shortest bonds to their own crystal, and are bonded to the other: 1 Tl of TlI (from I to C).", "Alone, the slab of SiC has rearranged, moving an atom of Si by 2.0 Å, much as in the joined cell. Its bare levels are that slab's, and the work is measured against it.", "The comparison with measurements ranked the pairs of endings by their works of separation less the learned potential's costs of cutting their faces, and wasn't repeated with this ranking.", "The comparison with measurements had no search of the whole zone, and took every spin–orbit shift from r²SCAN, so it doesn't test how the edges of TlI are found here."]}, "run_times": ["structure search with the learned potential PET-MAD and D3 (264 atoms): 1,089 s on 16 vCPUs (AMD EPYC).", "r²SCAN+rVV10 potentials and edges of a bulk crystal in our DFT code, 2 runs (4 to 12 atoms): 6 to 10 s each on 16 vCPUs (AMD EPYC).", "HSE06 band edges of a bulk crystal in our DFT code, 2 runs (4 to 12 atoms): 13 s each on 16 vCPUs (AMD EPYC, Intel Xeon).", "r²SCAN+rVV10 relaxation of a slab in our DFT code, 8 runs (48 to 264 atoms): 70 to 3,940 s each on 16 vCPUs (Intel Xeon).", "r²SCAN+rVV10 single point of a slab in our DFT code, 7 runs (48 to 264 atoms): 40 to 712 s each on 16 vCPUs (AMD EPYC, Intel Xeon).", "r²SCAN+rVV10 single points of two or three slabs that differ in their far faces, for the ranking, in our DFT code, 2 runs (72 to 120 atoms): 260 to 382 s each on 16 vCPUs (Intel Xeon).", "HSE06 band edges of TlI, at listed points and over the zone, in our DFT code (4 atoms): 14 s on 16 vCPUs (Intel Xeon).", "HSE06 band edges of TlI over the zone, without and with spin–orbit coupling, each started from r²SCAN, in our DFT code (4 atoms): 87 s on 16 vCPUs (Intel Xeon).", "HSE06 band edges of SiC, at listed points and over the zone, in our DFT code (12 atoms): 10 s on 16 vCPUs (AMD EPYC)."]}